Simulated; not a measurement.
{"property": "binding of a point defect to a dislocation", "host": "Ir", "host_structure": "fcc", "dislocation": "1/2⟨110⟩ edge dislocation", "burgers_vector": "1/2⟨110⟩, 2.71 Å long", "line": "⟨112⟩", "glide_plane": "{111}", "defect": "Ag in place of Ir", "series": ["Substitutes for Ir, and its vacancy, at the 1/2⟨110⟩ edge dislocation in Ir, by defect", "Ag in place of Ir at the dislocations of Ir, by dislocation", "Substitutional Ag at the 1/2⟨110⟩ edge dislocation in fcc elements, by host"], "definition": "The defect's energy in the perfect crystal less that at its best place found at the core, each over the same cell without it, so that a positive value means attraction. The defect is defined by the atoms added and removed, and may take any shape.", "cell": "A periodic cell of 744 atoms, 9.4 Å long along the line, has two straight dislocations of opposite sign. Each lies 24 Å from the nearest other, and the cell was strained to cancel its mean normal stresses across the line, which leaves shear stresses of up to 1.7 GPa. Like dislocations repeat every 42 Å on a glide plane, which makes a split or spread core narrower than a lone one. One dislocation takes the defect.", "method": "Plane-wave PAW DFT in our DFT code, at 0 K, with no vibrations or spin–orbit coupling. Every run has a cutoff of 330 eV (the middle of its fade, and below the program's default for many elements), with our DFT code's larger frozen core for Ir, and Gaussian smearing of 0.25 eV. PBEsol relaxed the structures, at its own lattice. The values in r²SCAN and RPBE are single points on those, scaled to each one's own volume. Each supercell's energy follows our DFT code's search for lower electronic states, magnetic ones included. The reference is a perfect supercell of 288 atoms with the same length along the line. Forces are under 0.02 eV/Å, with the atoms over 11 Å across the line from the defect held, on a 1×1×2 k-mesh that is shifted by a quarter step. Half-shifted meshes of 2×2×7 and 3×3×7 in the two cells, run from the same moments with no new search, change PBEsol's binding by -0.04 eV, which is added to each method's value. They also decide between places within 0.08 eV.", "search": "At the core the learned potential PET-MAD made 47 relaxations, from unlike sites and from random leaps. DFT relaxed 5 structures: the lowest of those and some sites picked for their strain or bonding. The perfect crystal was searched likewise, with 1 in DFT.", "known_errors": "This kind of calculation narrowly missed its check against measurements. r²SCAN gave 9 of 13 bindings within a factor of 1.5 (median error 18%), while H in Al, N in Fe, O in Ta and Ag in Al were 36 to 70% too weak. Differences between like cases had 13 of 16 signs right, but a median error of 53%, where 50% was allowed. That covers only the hosts Al, Fe, Ni, Cu, Ag, Ta and W. In a test with embedded-atom potentials, this cell bound a vacancy 16% more strongly in Al and 26% more strongly in Cu than a cell over twice as wide. In 5 DFT repeats, a line at least half as long again changed the binding by 0.015 eV (3%) on average. In 11 random cases, a search twice as wide and from another seed changed none by over 0.03 eV (3%). On nine bindings in Al, Cu, Mo and W, eight of them in smaller cells, r²SCAN in VASP differed by 0.012 eV (2%) on average, and by at most 0.035 eV (9%). On 27 in Al, Nb and Ta it differed by 0.029 eV (4%) on average, and most for Fe, whose moments differed too: by 0.12 eV (14%) in Ta, and by 0.23 eV in Nb, where our DFT code found no binding. In 58 tests of r²SCAN, PBEsol and RPBE on small cells, these settings gave forces within 0.5% of those at 600 eV with the default cores.", "binding_energy_eV": {"PBEsol": 0.88, "r²SCAN": 1.0, "RPBE": 0.92}, "agreement": "All find attraction. They span 0.12 eV, or 13% of their mean size.", "by_place": {"about": "PBEsol's binding at each unlike place that it relaxed, on the relaxations' mesh, plus the finer meshes' change of the best place's binding. So the other rows can be 0.1 eV off.", "columns": ["x from the core's middle (Å)", "y", "the clean site's volume (% over the crystal's)", "nearest atoms", "binding (eV)"], "rows": [[-3.2, 1.3, 8.3, "13 Ir at 2.67–3.26 Å", 0.88], [4.2, 1.3, 8.1, "13 Ir at 2.67–3.17 Å", 0.81], [-4.0, -0.9, -2.1, "11 Ir at 2.58–2.82 Å", 0.17], [18.2, -0.3, 0.0, "12 Ir at 2.74–2.76 Å", -0.01, "between the dislocations"], [3.7, -3.2, -3.4, "12 Ir at 2.63–2.80 Å", -0.15]]}, "structures_in_PBEsol": {"about": "Of the main states. Atoms are given in Å from the guest, with z along the line, and at the core y normal to {111}. The crystal's nearest neighbours are 2.71 Å apart. A Löwdin charge depends on its basis, and suits only a comparison of the two places.", "clean_core": {"atoms_unlike_the_crystal's_by_common_neighbour_analysis_in_4.69_ang_of_line": {"hcp": 8, "other": 9}}, "at_the_core": {"ang_from_the_core's_middle": 3.5, "side": "away from the extra half-plane (stretched)", "clean_site's_Voronoi_volume_percent_over_the_crystal's": 8.3, "nearest_atoms": "13 Ir at 2.67–3.26 Å", "ang_off_its_site": 0.05, "host_atoms_that_moved_over_0.3_bonds": 0, "Lowdin_charge_e": 0.47, "moment_added_to_the_cell_muB": 0.0, "atoms": ["Ag 0.00 0.00 0.00", "Ir 0.44 -2.34 -1.19", "Ir -1.47 2.20 0.60", "Ir 0.00 2.12 -1.77", "Ir 1.63 2.12 0.69", "Ir -0.86 -2.33 1.23", "Ir -1.62 0.00 2.25", "Ir 1.64 -0.01 -2.28", "Ir 1.63 -0.03 2.47", "Ir -1.67 0.00 -2.54", "Ir 1.71 -2.27 1.13", "Ir -3.07 0.08 -0.20", "Ir 3.10 -0.03 0.08", "Ir -2.12 -2.22 -1.10", "Ir 0.01 2.06 2.94", "Ir 2.99 -2.27 -1.23", "Ir -2.81 2.26 -1.76", "Ir 3.04 2.12 -1.65"]}, "in_the_perfect_crystal": {"nearest_atoms": "12 Ir at 2.74–2.75 Å", "ang_off_its_site": 0.0, "host_atoms_that_moved_over_0.3_bonds": 0, "Lowdin_charge_e": 0.51, "moment_added_to_the_cell_muB": 0.0, "atoms": ["Ag 0.00 0.00 0.00", "Ir -1.37 0.00 -2.37", "Ir 1.37 0.00 2.37", "Ir -1.37 2.24 0.79", "Ir 1.37 -2.24 -0.79", "Ir 1.37 0.00 -2.38", "Ir -1.37 0.00 2.38", "Ir 0.00 2.24 -1.59", "Ir 0.00 -2.24 1.59", "Ir 1.37 2.24 0.79", "Ir -1.37 -2.24 -0.79", "Ir 2.75 0.00 0.00", "Ir -2.75 0.00 0.00", "Ir 0.00 2.21 3.12", "Ir 0.00 -2.21 -3.12", "Ir 2.70 2.21 -1.56", "Ir -2.70 -2.21 1.56", "Ir -2.70 2.21 -1.56", "Ir 2.70 -2.21 1.56"]}}, "run_times": ["PBEsol relaxation of the host alone in the dipole's cell, with a search for lower electronic states, in our DFT code (744 atoms): 332 s on one H200.", "a search of a defect's sites and shapes, with the learned potential PET-MAD, 2 runs (288 to 744 atoms): 79 to 177 s each on 16 vCPUs (Intel Xeon).", "PBEsol relaxation of the defect in the dipole's cell, with a search for lower electronic states, in our DFT code, 4 runs (744 atoms): 300 to 349 s each on one H200.", "PBEsol relaxation of the defect in the dipole's cell, with a search for lower electronic states, in our DFT code (744 atoms): 330 s on one H100.", "PBEsol single point of the host alone in the dipole's cell, on a finer mesh, in our DFT code (744 atoms): 432 s on one H100.", "PBEsol single point of the defect in the dipole's cell, on a finer mesh, in our DFT code, 2 runs (744 atoms): 258 to 267 s each on one H200.", "r²SCAN single point of the defect in the dipole's cell, with a search for lower electronic states, in our DFT code (744 atoms): 462 s on one H200.", "r²SCAN single point of the host alone in the dipole's cell, with a search for lower electronic states, in our DFT code (744 atoms): 437 s on one H100.", "RPBE single point of the defect in the dipole's cell, with a search for lower electronic states, in our DFT code (744 atoms): 277 s on one H200.", "RPBE single point of the host alone in the dipole's cell, with a search for lower electronic states, in our DFT code (744 atoms): 259 s on one H100.", "PBEsol relaxation of the host alone in the perfect supercell, with a search for lower electronic states, in our DFT code (288 atoms): 1,248 s on 16 vCPUs (AMD EPYC).", "PBEsol relaxation of the defect in the perfect supercell, with a search for lower electronic states, in our DFT code (288 atoms): 1,605 s on 16 vCPUs (AMD EPYC).", "PBEsol single point of the host alone in the perfect supercell, on a finer mesh, in our DFT code (288 atoms): 49 s on one H200.", "PBEsol single point of the defect in the perfect supercell, on a finer mesh, in our DFT code (288 atoms): 63 s on one H200.", "r²SCAN single point of the defect in the perfect supercell, with a search for lower electronic states, in our DFT code (288 atoms): 2,660 s on 16 vCPUs (AMD EPYC).", "r²SCAN single point of the host alone in the perfect supercell, with a search for lower electronic states, in our DFT code (288 atoms): 2,017 s on 16 vCPUs (AMD EPYC).", "RPBE single point of the defect in the perfect supercell, with a search for lower electronic states, in our DFT code (288 atoms): 1,700 s on 16 vCPUs (AMD EPYC).", "RPBE single point of the host alone in the perfect supercell, with a search for lower electronic states, in our DFT code (288 atoms): 1,355 s on 16 vCPUs (AMD EPYC)."]}